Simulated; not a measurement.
{"title": "Ordered monolayers of R–COOH (R = octadecyl) on bare Mo(110)", "method": "Plane-wave PAW DFT in VASP 6.6.1, at 0 K with no vibrations. rev-vdW-DF2 relaxed the structures, and r²SCAN+rVV10, optB88-vdW and BEEF-vdW are single points on those. The three vdW-DFs use VASP's recommended PAW datasets at 500 eV, and r²SCAN+rVV10 harder ones at 600 eV. The single points have real-space projectors, a dipole correction and on a metal a finer mesh of k-points than the relaxations. Smearing is Gaussian, of 0.15 eV on a metal and otherwise 0.03, and energies are extrapolated to none. At each density, rigid molecules with extended chains were packed from random starts, the learned potential PET-MAD-S with D3 relaxed and varied the best of those, and DFT relaxed the lowest few. The free molecule is the lowest of up to four conformers, with its chain extended. A second search on the potential began from the lowest arrangements of the heads and their protons that it had found with ethyl tails.", "known_errors": "This kind of calculation missed our marks against measured monolayers, each of which was compared at its measured density, or else at the one with the lowest energy per molecule. For 33 layers the change of work function was off by 0.5 to 0.6 eV (69 to 87%, by the functional), mostly too negative, which is about as poor as guessing one value. Only 8 of those were measured from a clean face, and there rev-vdW-DF2 was off by 0.4 eV (56%). The tilts of 22 were off by 23° (109%), mostly too large. The thicknesses of 13 were off by 18%, and the densities of 18 by 19%, both mostly too small. The energies are unchecked. A second, harder search of 55 random layers found a packing over 0.1 eV lower for 3 of them, by up to 0.3 eV (16%). It moved their changes of work function, which depend strongly on the packing, by about 0.14 eV (12%) on average, and by up to 1.6 eV. Finer k-points moved 16 layers' energies by at most 0.02 eV (0.3% on average). The layer is a perfect crystal with at most three molecules in its cell, on a flat face. So small a cell can space the heads unevenly, which overstates a layer's crowding. A real layer has disordered chains, domains and pinholes, and may rebuild the face, as thiolates do on Cu, Ag and Au by binding adatoms. The search started from the stated form of the head, with acidic protons free to move, so another form may be lower. No barrier to forming the layer, or to its falling apart, was calculated. The energies leave out the entropy that a gas loses on binding, and any solvent, so they don't by themselves say which density forms. ", "face": {"name": "bare Mo(110)", "made": "The slab was cut from the bulk crystal, with 4 atomic layers. The lowest 2 are held at the bulk's places. It keeps the lattice constants of r²SCAN+rVV10, and was relaxed again in each layer's own cell."}, "molecule": {"formula": "C₁₉H₃₈O₂", "smiles": "OC(=O)CCCCCCCCCCCCCCCCCC", "R": "octadecyl"}, "equation": "R–COOH → RCOO* + ½ H₂", "notation": "* marks what is on the face, and a negative energy is downhill from the clean face and the gas. A tilt is from the face's normal, and the thickness runs from the clean face's highest atom to each molecule's highest, both other than H, and is averaged over the cell's molecules. The change of work function is that of the vacuum level over the face, against that under the slab.", "layers": [{"molecules_per_nm²": 4.77, "area_per_molecule_Å²": 21.0, "molecules_in_the_cell": 1, "k_points": "9×10", "energy_of_the_equation_per_molecule_eV": {"rev-vdW-DF2": -3.77, "r²SCAN+rVV10": -3.94, "optB88-vdW": -4.42, "BEEF-vdW": -2.85}, "energy_per_area_in_rev-vdW-DF2_eV_per_nm²": -18.0, "change_of_work_function_eV": {"rev-vdW-DF2": -0.9, "r²SCAN+rVV10": -0.93, "optB88-vdW": -0.82, "BEEF-vdW": -0.72}, "work_function_of_the_clean_slab_eV": {"rev-vdW-DF2": 4.82, "r²SCAN+rVV10": 4.76, "optB88-vdW": 4.85, "BEEF-vdW": 4.79}, "tilt_of_each_tail_degrees": [34], "thickness_Å": 20.8, "gauche_bonds_within_the_cell's_tails": 0, "each_molecule's_bonds_to_the_face_Å": ["O–Mo 2.13, O–Mo 2.14, O–Mo 2.18, O–Mo 2.22, C–Mo 2.37, C–Mo 2.54"], "packings_relaxed_with_the_potential": 432, "DFT's_other_packings_above_it_eV_per_molecule": [0.09, 0.21, 0.21], "notes_on_the_results": {"doubts": ["A carboxylate has bent over, and binds through its carbon too, with two single C–O bonds. Its dipole is unlike the upright form's."]}}, {"molecules_per_nm²": 4.09, "area_per_molecule_Å²": 24.5, "molecules_in_the_cell": 2, "k_points": "5×8", "energy_of_the_equation_per_molecule_eV": {"rev-vdW-DF2": -3.79, "r²SCAN+rVV10": -3.96, "optB88-vdW": -4.45, "BEEF-vdW": -2.79}, "energy_per_area_in_rev-vdW-DF2_eV_per_nm²": -15.5, "change_of_work_function_eV": {"rev-vdW-DF2": -0.89, "r²SCAN+rVV10": -0.95, "optB88-vdW": -0.83, "BEEF-vdW": -0.72}, "work_function_of_the_clean_slab_eV": {"rev-vdW-DF2": 4.83, "r²SCAN+rVV10": 4.77, "optB88-vdW": 4.85, "BEEF-vdW": 4.8}, "tilt_of_each_tail_degrees": [46, 47], "thickness_Å": 18.0, "gauche_bonds_within_the_cell's_tails": 0, "each_molecule's_bonds_to_the_face_Å": ["O–Mo 2.13, O–Mo 2.13, O–Mo 2.19, O–Mo 2.29, C–Mo 2.33, C–Mo 2.51", "O–Mo 2.14, O–Mo 2.16, O–Mo 2.18, O–Mo 2.22, C–Mo 2.34, C–Mo 2.58"], "packings_relaxed_with_the_potential": 477, "DFT's_other_packings_above_it_eV_per_molecule": [0.0, 0.1], "notes_on_the_results": {"doubts": ["A carboxylate has bent over, and binds through its carbon too, with two single C–O bonds. Its dipole is unlike the upright form's."]}}, {"molecules_per_nm²": 3.58, "area_per_molecule_Å²": 28.0, "molecules_in_the_cell": 1, "k_points": "8×8", "energy_of_the_equation_per_molecule_eV": {"rev-vdW-DF2": -3.93, "r²SCAN+rVV10": -4.08, "optB88-vdW": -4.57, "BEEF-vdW": -2.98}, "energy_per_area_in_rev-vdW-DF2_eV_per_nm²": -14.0, "change_of_work_function_eV": {"rev-vdW-DF2": -0.88, "r²SCAN+rVV10": -0.95, "optB88-vdW": -0.82, "BEEF-vdW": -0.71}, "work_function_of_the_clean_slab_eV": {"rev-vdW-DF2": 4.82, "r²SCAN+rVV10": 4.76, "optB88-vdW": 4.85, "BEEF-vdW": 4.79}, "tilt_of_each_tail_degrees": [53], "thickness_Å": 16.0, "gauche_bonds_within_the_cell's_tails": 0, "each_molecule's_bonds_to_the_face_Å": ["O–Mo 2.14, O–Mo 2.18, O–Mo 2.20, O–Mo 2.22, C–Mo 2.29, C–Mo 2.59"], "packings_relaxed_with_the_potential": 470, "DFT's_other_packings_above_it_eV_per_molecule": [0.07, 0.11, 0.11], "notes_on_the_results": {"doubts": ["A carboxylate has bent over, and binds through its carbon too, with two single C–O bonds. Its dipole is unlike the upright form's."]}}], "between_the_densities": {"molecules_per_nm²_with_the_lowest_energy_per_molecule": {"rev-vdW-DF2": 3.58, "r²SCAN+rVV10": 3.58, "optB88-vdW": 3.58, "BEEF-vdW": 3.58}, "one_density_is_within_0.05_eV_of_the_lowest_in_every_method": true, "energy_of_each_added_molecule_eV": {"from 3.58 to 4.09 per nm²": {"rev-vdW-DF2": -2.9, "r²SCAN+rVV10": -3.1, "optB88-vdW": -3.6, "BEEF-vdW": -1.4}, "from 4.09 to 4.77 per nm²": {"rev-vdW-DF2": -3.6, "r²SCAN+rVV10": -3.9, "optB88-vdW": -4.3, "BEEF-vdW": -3.2}}, "note": "An added molecule's energy is a small difference between two layers, which magnifies their errors several times."}, "structure_of_one_layer": {"molecules_per_nm²": 4.77, "cell_Å": [[0.908, 5.134, 0.0], [-3.63, 2.567, 0.0], [0.0, 0.0, 54.0]], "atoms_Å": ["Mo -2.72 3.85 1.00 held", "Mo -1.82 5.13 3.22 held", "Mo -1.83 1.28 5.44", "Mo -0.90 2.55 7.54", "Mo 0.00 3.85 1.00 held", "Mo 0.00 0.00 3.22 held", "Mo -2.71 3.86 5.44", "Mo -1.83 5.10 7.80", "Mo -1.82 1.28 1.00 held", "Mo -0.91 2.57 3.22 held", "Mo -0.00 3.85 5.47", "Mo -0.07 0.02 7.59", "O 1.06 3.95 9.34", "C -0.18 4.48 9.62", "O -1.26 3.67 9.33", "C -0.32 5.13 10.98", "C 0.82 6.03 11.46", "C 0.55 6.48 12.90", "C 1.66 7.32 13.54", "C 1.35 7.70 14.98", "C 2.44 8.55 15.64", "C 2.14 8.90 17.10", "C 3.23 9.75 17.76", "C 2.93 10.08 19.22", "C 4.01 10.93 19.88", "C 3.72 11.26 21.35", "C 4.80 12.10 22.01", "C 4.50 12.42 23.48", "C 5.59 13.27 24.15", "C 5.29 13.59 25.62", "C 6.37 14.43 26.29", "C 6.07 14.74 27.76", "C 7.16 15.58 28.42", "H -0.43 4.28 11.69", "H -1.27 5.68 10.99", "H 0.91 6.91 10.79", "H 1.78 5.50 11.39", "H 0.39 5.58 13.53", "H -0.40 7.04 12.94", "H 2.61 6.76 13.50", "H 1.82 8.23 12.94", "H 1.20 6.78 15.58", "H 0.39 8.25 15.03", "H 2.58 9.48 15.06", "H 3.41 8.01 15.58", "H 1.17 9.43 17.16", "H 2.00 7.97 17.68", "H 4.20 9.22 17.69", "H 3.36 10.69 17.18", "H 1.96 10.61 19.28", "H 2.79 9.15 19.79", "H 4.14 11.87 19.31", "H 4.99 10.41 19.81", "H 2.75 11.79 21.42", "H 3.59 10.32 21.91", "H 4.93 13.05 21.45", "H 5.77 11.58 21.94", "H 3.53 12.95 23.55", "H 4.37 11.48 24.04", "H 5.72 14.22 23.59", "H 6.56 12.74 24.08", "H 4.31 14.11 25.69", "H 5.15 12.64 26.18", "H 7.34 13.90 26.22", "H 6.50 15.37 25.73", "H 5.10 15.27 27.83", "H 5.94 13.80 28.32", "H 6.91 15.82 29.47", "H 7.31 16.53 27.89", "H 8.13 15.05 28.42"]}, "run_times": ["rev-vdW-DF2 relaxation of a molecule in VASP, with the learned potential PET-MAD-S choosing the steps, 2 runs (59 atoms): 527 to 528 s each on 32 vCPUs (AMD EPYC).", "single points of a molecule in VASP, in rev-vdW-DF2, optB88-vdW, BEEF-vdW (59 atoms): 360 s on 32 vCPUs (Intel Xeon).", "single points of a molecule in VASP, in r²SCAN+rVV10 (59 atoms): 431 s on 32 vCPUs (AMD EPYC).", "rev-vdW-DF2 relaxation of a molecule in VASP, with the learned potential PET-MAD-S choosing the steps (2 atoms): 160 s on 8 vCPUs (AMD EPYC).", "single points of a molecule in VASP, in rev-vdW-DF2, optB88-vdW, BEEF-vdW (2 atoms): 206 s on 8 vCPUs (AMD EPYC).", "single points of a molecule in VASP, in r²SCAN+rVV10 (2 atoms): 183 s on 8 vCPUs (AMD EPYC).", "search over packings with the learned potential PET-MAD-S and D3, 12 runs (22 to 74 atoms): 102 to 1,238 s each on 16 vCPUs (AMD EPYC, Intel Xeon).", "rev-vdW-DF2 relaxation in VASP, with the learned potential PET-MAD-S choosing the steps, 11 runs (70 to 144 atoms): 1,237 to 9,577 s each on 32 vCPUs (AMD EPYC, Intel Xeon).", "rev-vdW-DF2 relaxation in VASP, with the learned potential PET-MAD-S choosing the steps, 7 runs (12 to 28 atoms): 935 to 4,353 s each on 16 vCPUs (AMD EPYC, Intel Xeon).", "single points in VASP, in rev-vdW-DF2, optB88-vdW, BEEF-vdW, 4 runs (70 to 144 atoms): 2,296 to 6,984 s each on 32 vCPUs (AMD EPYC).", "single points in VASP, in r²SCAN+rVV10, 6 runs (12 to 144 atoms): 2,412 to 10,394 s each on 32 vCPUs (AMD EPYC, Intel Xeon).", "single points in VASP, in rev-vdW-DF2, with spin, 3 runs (70 to 144 atoms): 752 to 3,291 s each on 32 vCPUs (AMD EPYC, Intel Xeon).", "single points in VASP, in rev-vdW-DF2, optB88-vdW, BEEF-vdW, 4 runs (12 to 28 atoms): 2,062 to 8,421 s each on 16 vCPUs (AMD EPYC).", "search over packings with the learned potential PET-MAD-S and D3, 6 runs (48 to 144 atoms): 290 to 1,565 s each on 32 vCPUs (AMD EPYC, Intel Xeon)."]}